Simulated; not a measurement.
{"formula": "Ca4Ru2O9", "space_group": "P2_1/c", "property": "altermagnetism and spin splitting", "method": {"name": "r²SCAN", "program": "dft", "known_error": "Its classing of a given order agreed with a second analysis for all 137 antiferromagnets in our tests, so it is as sure as the calculated order and structure."}, "notes": ["The remaining notes are on the crystal's structure and ground state.", "r²SCAN can choose the wrong magnetic order, or give one to a crystal that really has none."], "caution": "The crystal's structure or ground state is in some doubt; see the notes after the results.", "structure": {"cell": {"a": 13.525, "b": 5.683, "c": 9.541, "beta": 90.92}, "sites": [["Ca", "2a", 0, 0, 0], ["Ca", "2b", 0.5, 0, 0], ["Ca", "4e", 0.0799, 0.0596, 0.332], ["Ca", "4e", 0.2553, 0.5631, 0.512], ["Ca", "4e", 0.4085, 0.059, 0.6641], ["Ru", "4e", 0.1689, 0.5033, 0.1734], ["Ru", "4e", 0.3299, 0.0064, 0.3395], ["O", "4e", 0.0588, 0.1767, 0.6091], ["O", "4e", 0.0938, 0.717, 0.6499], ["O", "4e", 0.1291, 0.0395, 0.8594], ["O", "4e", 0.2151, 0.535, 0.9709], ["O", "4e", 0.2503, 0.2043, 0.2009], ["O", "4e", 0.2847, 0.7062, 0.2363], ["O", "4e", 0.3679, 0.2175, 0.9349], ["O", "4e", 0.4049, 0.6815, 0.966], ["O", "4e", 0.4403, 0.0367, 0.2191]], "relaxed_in": "r²SCAN", "starting_structure": "a guess, made by putting other elements into another crystal's structure, and relaxing or resizing it with learned potentials"}, "values": {"is_altermagnet": false, "largest_spin_moment_within_a_sphere_μB": 1.45, "best_other_order_less_best_altermagnet_meV_per_magnetic_atom": -2.4}, "ground_state": {"method": "r²SCAN", "program": "dft", "energy_above_hull_meV_per_atom": 0, "magnetic_order": "antiferromagnetic"}, "notes_on_the_results": {"notes": ["In the calculated order, spins are opposed in all of the Ru1–Ru2 pairs at 3.89 Å and in all at 3.91 Å. An element's sites are numbered as they come in the structure. The real crystal's pattern can be another.", "It isn't an altermagnet, since an inversion takes one spin's atoms to the other's, which makes the two spins' bands the same at every k-point. Of the orders that were searched, the best altermagnet lies 2.4 meV per Ru higher. That compares the best order of each sort on the structure and k-points of the search's rougher runs, and so leaves out what each gains by relaxing.", "The remaining notes are on the crystal's structure and ground state.", "Without a U, the gap in r²SCAN of a compound with moments on an open d shell can be several times too narrow.", "The ground state leaves out spin–orbit coupling, which is strong on Ru, and can change or remove the moments, and with them the order and any gap."]}}